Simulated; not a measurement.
{"series": "Adsorption of O2 on hexagonal La₂O₃(0001)", "what_changes": "how the surface is ended", "about": "These values are gathered from the members' own records, and the series may have further members that aren't given here. A pair of members is compared in the methods that have both. The methods disagree on it if two put it in opposite orders, each by more than any stated margin, and it's otherwise too close to tell if one is within that margin. Signs are counted likewise. A percentage is null where the mean size is within the margin. Agreement between methods doesn't show that they're right.", "quantities": [{"quantity": "adsorption energy, in eV", "methods_and_checks": ["Plane-wave PAW DFT, with one adsorbate in a periodic slab's cell. A learned potential proposed the poses, r²SCAN+rVV10 relaxed the best, and the other functionals took its lowest structure, which they relaxed again on metals and left as it was elsewhere, so another form may be lower in them. Each value is for the lowest structure found in which the adsorbate stays whole, counted from the clean slab and the free adsorbate, and is negative for binding. A member that reacted in every start, or in effect in its lowest structure, is missing. Reactions weren't searched for and no barrier was calculated, so a member with no remark on a lower product may be only metastable too. Members can also differ in their cell, as each one's coverage shows, and unlike surfaces in their slab's thickness and in how fully they're ended."], "members": [{"member": "bare hexagonal La₂O₃(0001)", "note": "0.8 per nm²; O bonded to the surface's La at 3.01 Å; its class is unchecked against measurements", "r²SCAN+rVV10": -0.17, "rev-vdW-DF2": -0.12, "RPBE-D3": -0.07, "HSE06-D3": -0.14, "ωB97M-V": -0.15}, {"member": "fluorinated hexagonal La₂O₃(0001), with 15.0 F per nm²", "note": "0.8 per nm²; O bonded to the surface's La at 3.03 Å; counted from a metastable form of the clean slab; its class is unchecked against measurements", "r²SCAN+rVV10": -0.19, "rev-vdW-DF2": -0.12, "RPBE-D3": -0.05, "HSE06-D3": -0.14, "ωB97M-V": -0.17}, {"member": "hydroxylated hexagonal La₂O₃(0001), with 10.0 OH per nm²", "note": "0.8 per nm²; O partly bonded to the surface's La at 3.19 Å; counted from a metastable form of the clean slab; its class is unchecked against measurements", "r²SCAN+rVV10": -0.23, "rev-vdW-DF2": -0.19, "RPBE-D3": -0.12, "HSE06-D3": -0.13, "ωB97M-V": -0.16}], "agreement": {"margin": 0.05, "all methods": {"on_each_member's_sign": {"agree": 2, "disagree": 0, "too_close_to_tell": 1}, "on_each_pair's_order": {"agree": 0, "disagree": 0, "too_close_to_tell": 3}}, "rev-vdW-DF2 against r²SCAN+rVV10": {"on_each_member's_sign": {"agree": 3, "disagree": 0}, "on_each_pair's_order": {"agree": 1, "disagree": 0, "too_close_to_tell": 2}, "mean_difference": 0.0533, "mean_absolute_difference_as_percent_of_the_mean_size": 27.1, "mean_absolute_difference_in_changes_between_members_as_percent_of_their_mean_size": null}, "RPBE-D3 against r²SCAN+rVV10": {"on_each_member's_sign": {"agree": 2, "disagree": 0, "too_close_to_tell": 1}, "on_each_pair's_order": {"agree": 0, "disagree": 0, "too_close_to_tell": 3}, "mean_difference": 0.117, "mean_absolute_difference_as_percent_of_the_mean_size": 59.3, "mean_absolute_difference_in_changes_between_members_as_percent_of_their_mean_size": null}, "HSE06-D3 against r²SCAN+rVV10": {"on_each_member's_sign": {"agree": 3, "disagree": 0}, "on_each_pair's_order": {"agree": 0, "disagree": 0, "too_close_to_tell": 3}, "mean_difference": 0.06, "mean_absolute_difference_as_percent_of_the_mean_size": 30.5, "mean_absolute_difference_in_changes_between_members_as_percent_of_their_mean_size": null}, "ωB97M-V against r²SCAN+rVV10": {"on_each_member's_sign": {"agree": 3, "disagree": 0}, "on_each_pair's_order": {"agree": 0, "disagree": 0, "too_close_to_tell": 3}, "mean_difference": 0.0367, "mean_absolute_difference_as_percent_of_the_mean_size": 18.6, "mean_absolute_difference_in_changes_between_members_as_percent_of_their_mean_size": null}}}]}